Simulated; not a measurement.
{"material": "amorphous Si₅₁La₃₆Al₁₃ oxynitride with 21% N", "family": "silicate, aluminate and oxynitride glasses", "design": {"Al": 13, "Mg": 0, "Sr": 0, "La": 36, "Y": 0, "Sc": 0, "Ta": 0, "Ti": 0, "nitrogen": 21}, "nominal_atomic_percent": {"Si": 19.7, "La": 13.91, "Al": 5.02, "O": 48.48, "N": 12.89}, "method": "One small cell of this glass, which a learned potential quenched from the melt. r²SCAN in the DFT code relaxed the atoms without spin, in a cell whose volume the potential had set, and HSE06 was run on the result. A gap lies between a cell's highest filled and lowest empty levels at Γ, so tail and defect states count. The formation energy is from the elements' crystals and O₂ and N₂ molecules, with no correction. The quench is many orders of magnitude faster than any real melt's, and the glass has no hydrogen or pores, so a deposited film may be denser or lighter. This composition may crystallise, unmix or lose nitrogen when it is really melted.", "check_against_measurements": "None of these values has been checked against measurements.", "atoms_in_the_cell": {"Al": 4, "La": 10, "N": 10, "O": 38, "Si": 16}, "shows_crystalline_order": false, "formation_energy_ev_per_atom": -2.823, "r2scan_gap_ev": 3.759, "hse06_gap_ev": 4.991, "relaxation": {"converged": true, "steps": 7, "energy_change_ev": -0.102, "largest_force_left_ev_per_angstrom": 0.037}, "structure_from_the_learned_potential": {"cubic_cell_side_angstrom": 10.266, "positions_angstrom": {"Al": [[4.001, 0.041, 9.15], [2.64, 2.622, 8.568], [3.918, 4.585, 0.215], [2.123, 1.788, 4.14]], "La": [[7.724, 5.097, 4.421], [4.861, 7.293, 2.105], [1.683, 9.567, 6.541], [0.849, 4.38, 1.735], [0.267, 5.683, 7.653], [9.488, 9.242, 9.637], [1.071, 9.381, 2.596], [7.312, 4.695, 0.248], [6.835, 0.876, 1.898], [5.03, 1.812, 5.494]], "N": [[6.381, 3.761, 6.86], [7.046, 9.828, 9.733], [4.711, 2.121, 2.454], [4.698, 8.568, 8.904], [4.843, 6.206, 7.147], [3.167, 5.978, 4.95], [2.26, 7.278, 8.323], [3.524, 3.713, 7.107], [5.709, 7.339, 4.513], [3.024, 2.993, 0.187]], "O": [[0.996, 6.082, 3.143], [8.436, 2.719, 5.473], [6.694, 8.751, 2.13], [0.453, 6.18, 10.025], [7.598, 7.559, 8.542], [1.13, 4.617, 5.994], [8.538, 6.312, 6.374], [0.488, 1.442, 4.706], [6.207, 7.036, 0.194], [5.175, 1.084, 8.335], [2.856, 7.921, 3.031], [6.136, 10.217, 4.453], [9.732, 8.414, 7.385], [3.009, 0.638, 5.097], [2.972, 6.09, 0.464], [4.892, 4.796, 1.7], [7.923, 6.306, 2.315], [9.291, 8.637, 1.682], [3.854, 0.367, 0.614], [9.817, 1.186, 9.361], [7.559, 1.339, 7.53], [1.513, 8.515, 0.425], [9.496, 3.618, 0.264], [8.709, 1.143, 3.175], [5.123, 4.587, 9.209], [3.773, 8.251, 6.347], [7.212, 8.764, 6.337], [1.156, 8.109, 4.821], [8.179, 8.285, 4.077], [2.1, 1.471, 2.358], [1.008, 3.3, 8.562], [5.573, 4.004, 4.261], [2.837, 3.319, 4.464], [8.845, 3.534, 8.067], [7.037, 3.527, 2.247], [6.954, 2.215, 10.032], [2.616, 0.82, 8.295], [9.689, 3.636, 3.459]], "Si": [[3.457, 1.775, 1.353], [6.708, 8.73, 4.771], [4.494, 6.894, 5.59], [6.7, 1.043, 8.932], [2.01, 6.92, 4.065], [9.862, 2.77, 9.188], [6.327, 8.283, 9.412], [8.252, 7.769, 7.04], [5.034, 4.528, 7.548], [2.692, 4.416, 5.672], [5.46, 3.596, 2.705], [7.764, 2.872, 6.998], [8.063, 7.924, 2.475], [1.84, 7.078, 9.973], [3.888, 7.481, 7.882], [9.391, 2.204, 4.17]]}}, "structure_relaxed_by_dft": {"cubic_cell_side_angstrom": 10.266, "positions_angstrom": {"Al": [[4.01, 0.054, 9.165], [2.662, 2.617, 8.577], [3.919, 4.585, 0.231], [2.108, 1.78, 4.152]], "La": [[7.741, 5.099, 4.413], [4.839, 7.271, 2.104], [1.673, 9.587, 6.518], [0.863, 4.382, 1.709], [0.269, 5.684, 7.648], [9.48, 9.242, 9.599], [1.016, 9.34, 2.601], [7.281, 4.669, 0.262], [6.831, 0.87, 1.888], [5.041, 1.786, 5.497]], "N": [[6.393, 3.769, 6.884], [7.04, 9.842, 9.744], [4.708, 2.134, 2.489], [4.705, 8.586, 8.901], [4.857, 6.231, 7.152], [3.185, 5.974, 4.951], [2.261, 7.257, 8.354], [3.543, 3.722, 7.091], [5.707, 7.354, 4.509], [3.029, 2.992, 0.214]], "O": [[1.026, 6.102, 3.112], [8.395, 2.688, 5.452], [6.638, 8.737, 2.128], [0.446, 6.186, 10.039], [7.633, 7.597, 8.531], [1.13, 4.636, 5.977], [8.522, 6.325, 6.366], [0.483, 1.413, 4.737], [6.217, 7.027, 0.167], [5.169, 1.101, 8.332], [2.851, 7.953, 3.055], [6.159, 10.227, 4.439], [9.743, 8.424, 7.365], [3.006, 0.638, 5.109], [2.951, 6.07, 0.504], [4.924, 4.799, 1.696], [7.879, 6.305, 2.298], [9.236, 8.615, 1.634], [3.888, 0.378, 0.634], [9.851, 1.191, 9.33], [7.557, 1.333, 7.537], [1.526, 8.499, 0.464], [9.487, 3.612, 0.236], [8.736, 1.121, 3.159], [5.104, 4.588, 9.212], [3.758, 8.256, 6.356], [7.22, 8.778, 6.321], [1.151, 8.078, 4.845], [8.18, 8.279, 4.046], [2.087, 1.449, 2.373], [1.04, 3.321, 8.58], [5.573, 4.041, 4.272], [2.805, 3.323, 4.451], [8.886, 3.512, 8.02], [7.045, 3.515, 2.282], [6.921, 2.233, 10.028], [2.609, 0.812, 8.319], [9.729, 3.607, 3.478]], "Si": [[3.457, 1.77, 1.385], [6.721, 8.738, 4.756], [4.5, 6.915, 5.59], [6.688, 1.056, 8.933], [2.026, 6.92, 4.065], [9.888, 2.777, 9.163], [6.332, 8.288, 9.406], [8.265, 7.783, 7.016], [5.043, 4.547, 7.555], [2.687, 4.41, 5.668], [5.465, 3.602, 2.725], [7.765, 2.859, 6.994], [8.015, 7.925, 2.448], [1.834, 7.061, 10.003], [3.88, 7.499, 7.893], [9.395, 2.176, 4.17]]}}, "run_times": ["a learned potential's quench at 7 K/ps in LAMMPS, 4 melts to a run, 4 runs (399 to 401 atoms): 3,533 to 4,432 s each on 4 vCPUs (AMD EPYC).", "a learned potential's quench of 6 small cells in LAMMPS (80 atoms): 250 s on 4 vCPUs (AMD EPYC).", "r²SCAN relaxation, 6 runs (78 to 83 atoms): 50 to 83 s each on 16 vCPUs (Intel Xeon).", "r²SCAN single point, 6 runs (78 to 83 atoms): 6 to 21 s each on 16 vCPUs (AMD EPYC, Intel Xeon).", "HSE06 single point, 6 runs (78 to 83 atoms): 15 to 74 s each on 16 vCPUs (AMD EPYC, Intel Xeon)."]}